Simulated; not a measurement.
{"material": "Pm-3m SrTiO₃(100) on R3m MoS₂(0001)", "family": "junctions of semiconductors and insulators", "design": {"substrate": "MoS2 R3m", "film": "SrTiO3", "fit": 1}, "method": "One abrupt interface between two stoichiometric slabs in vacuum, at 0 K, with the film strained to the substrate. Indices are on the axes of each space group's standard setting. Each crystal was relaxed beforehand in r²SCAN+rVV10 in VASP. The learned potential PET-MAD ranked its faces and endings, and with D3 chose the arrangement, and but for magnetic metals and some other magnets set the film's thinning and inner displacements and each slab's far face, which DFT holds as they are. r²SCAN+rVV10 in our DFT code (PAW, 480 eV, dipole correction) relaxed up to 6 Å on each side of the interface, and the same atoms of each slab alone, for up to three pairs of endings. The values are those of the pair with the highest work of separation less the cost of its two cuts, which is the potential's less what the bare slabs gain in DFT. Band edges are those of the unstrained bulk crystals in HSE06, plus any spin–orbit shift from r²SCAN in VASP, lined up by the atoms' potentials in each slab's middle, and followed to the interface along any field there.", "check_against_measurements": {"summary": "The valence offsets were compared with published measurements on 103 pairs, whatever face was measured, and the conduction offsets on 40, many of them derived from measured gaps. They were 0.91 and 0.93 eV off (root mean square). Half of the valence offsets were within 0.38 eV, but 19 missed by over 1 eV, and the worst by 3.9 eV. Sorted afterwards, those with a face that is said to be made neutral by a partly filled plane, or with a warning of a field, did no better than predicting no change, and those with a gap of over 6 eV were about 1.2 eV off. The work and the dipole are unchecked. About a fifth of the library was added after this comparison: most of its magnets, ordered alloys and semimetals, every crystal of over 24 atoms, and those with Pr, Nd or a noble gas.", "properties": {"valence offset": {"bar": "missed, with a mean error in a change of 0.92 eV, against a bar of 0.35 and 1.76 for predicting no change", "least_change_taken_as_resolved": "0.95 eV"}, "conduction offset": {"bar": "missed, with a mean error in a change of 0.70 eV, against a bar of 0.35 and 1.42 for predicting no change", "least_change_taken_as_resolved": "0.95 eV"}}}, "known_limit": "Our DFT code often warns that a k-mesh, which is shifted off Γ, lacks the crystal's symmetry. For 107 bulk crystals with that warning, the HSE06 gaps were within 0.1 eV of VASP's. Its effect on the slabs is untested.", "warnings": ["Nothing tests how far the two crystals would react in time, or whether this interface could be grown. Other faces, endings or oxygen contents can give very different values."], "caution": "Some of these results are doubtful; see the notes after them.", "substrate": {"formula": "MoS2", "space_group": "R3m", "lattice_lengths_A": [3.178, 3.178, 18.608], "face": "(0001)", "cells_in_the_ending": 1, "outer_planes_before_relaxing": "S, Mo at 1.6 Å", "on_the_relaxed_bare_face": "each element's outermost atom lies at a depth of 0.0 Å for S and 1.6 Å for Mo", "hse06_gap_eV": 1.41, "r2scan_rvv10_gap_without_spin_orbit_coupling_eV": 1.02, "spin_orbit_coupling_included": true, "bare_ionisation_energy_eV": 5.74, "bare_electron_affinity_eV": 4.33}, "film": {"formula": "SrTiO3", "space_group": "Pm-3m", "lattice_lengths_A": [3.902, 3.902, 3.902], "face": "(100)", "cells_in_the_ending": 1, "outer_planes_before_relaxing": "TiO₂, SrO at 2.0 Å", "on_the_relaxed_bare_face": "each element's outermost atom lies at a depth of 0.0 Å for O, 0.1 Å for Ti and 1.9 Å for Sr", "note": "The lattice lengths are the unstrained crystal's, and the bare levels the strained film's.", "hse06_gap_eV": 3.34, "r2scan_rvv10_gap_without_spin_orbit_coupling_eV": 2.27, "spin_orbit_coupling_included": true, "bare_ionisation_energy_eV": 7.16, "bare_electron_affinity_eV": 3.82}, "fit": "3 cells of SrTiO₃(100) on 5 of MoS₂(0001), with [011] along [10-10], in 43.7 Å² and 135 atoms; the film is strained by −0.3% and −4.0% in the plane and +1.6% along its normal", "values": {"valence_offset_eV": -1.18, "conduction_offset_eV": 0.75, "work_of_separation_J_per_m2": 0.51, "shortest_distance_across_A": 2.85, "interface_dipole_eV": 0.25, "alignment": "straddling (type I), with the lower conduction edge in MoS₂ and the higher valence edge in MoS₂"}, "standard_errors": {}, "definitions": {"valence_offset_eV": "The film's valence edge less the substrate's.", "conduction_offset_eV": "The film's conduction edge less the substrate's.", "work_of_separation_J_per_m2": "The energy to part the interface into two relaxed slabs, with the film still strained.", "shortest_distance_across_A": "The shortest distance between an atom of the substrate and one of the film.", "interface_dipole_eV": "How far joining raises the film's levels against the substrate's, from where a common vacuum level puts them."}, "search": ["the learned potential PET-MAD, with D3's dispersion, relaxed 32 placings of 2 pairs of endings, and has a work of separation of 0.67 J/m² for this one", "MoS₂ ends, before relaxing and in one cell of its face, in S, Mo at 1.6 Å", "SrTiO₃ ends, before relaxing and in one cell of its face, in TiO₂, SrO at 2.0 Å"], "other_endings": ["in the same DFT with SrTiO₃ ending in SrO, TiO₂ at 2.0 Å, which ranks 0.03 J/m² behind: valence offset +0.41 eV, conduction offset +2.34 eV, dipole −0.81 eV and work of separation 0.48 J/m², with a bare ionisation energy of 4.51 eV for SrTiO₃ and O–S nearest across (its joined cell's furthest atom, of Sr, moved 0.17 Å; less sure, for a field in a slab, next to no gap in the joined cell and states deep in a bare slab's gap)"], "bonding": "shortest distance across 2.85 Å (Ti–S, the film's atom first); contacts within 1.17 times their covalent radii and 0.7 Å of both atoms' shortest: Ti–S 6.9 per nm² at 2.85–3.10 Å", "structure": {"cell_A": [[0.0, 5.504, 0.0], [-7.944, -2.752, 0.0], [0.0, 0.0, 56.0]], "symbols": "S Mo S S Mo S S Mo S S Mo S S Mo S S Mo S S Mo S S Mo S S Mo S S Mo S S Mo S S Mo S S Mo S S Mo S S Mo S S Mo S S Mo S S Mo S S Mo S S Mo S Sr O Ti O O Sr O Ti O O Sr O Ti O O Sr O Ti O O Sr O Ti O O Sr O Ti O O Sr O Ti O O Sr O Ti O O Sr O Ti O O Sr O Ti O O Sr O Ti O O Sr O Ti O O Sr O Ti O O Sr O Ti O O Sr O Ti O O", "substrate_atoms": 60, "positions_from_the_learned_potential_A": [[-4.77, 0.93, 6.93], [-4.77, 2.76, 8.49], [-4.77, 0.93, 10.04], [-6.36, 0.0, 13.08], [-6.36, 1.83, 14.63], [-6.36, 0.0, 16.19], [-6.36, 1.83, 19.28], [-4.77, 0.92, 20.83], [-6.36, 1.83, 22.39], [-4.75, 0.9, 25.37], [-4.74, 2.74, 26.93], [-4.75, 0.91, 28.49], [-1.59, 0.93, 6.93], [-1.59, 2.76, 8.49], [-1.59, 0.93, 10.04], [-3.18, 0.0, 13.08], [-3.18, 1.83, 14.63], [-3.18, 0.0, 16.19], [-3.18, 1.83, 19.28], [-1.59, 0.92, 20.83], [-3.18, 1.83, 22.39], [-1.56, 0.91, 25.4], [-1.58, 2.74, 26.95], [-1.61, 0.91, 28.49], [-3.18, 3.68, 6.93], [-3.18, 0.01, 8.49], [-3.18, 3.68, 10.04], [-4.77, 2.75, 13.08], [-4.77, -0.92, 14.63], [-4.77, 2.75, 16.19], [-4.77, -0.92, 19.28], [-3.18, 3.67, 20.83], [-4.77, -0.92, 22.39], [-3.15, 3.66, 25.38], [-3.17, -0.01, 26.93], [-3.16, 3.67, 28.48], [-6.36, -1.83, 6.93], [-6.36, 0.01, 8.49], [-6.36, -1.82, 10.04], [-0.0, 0.0, 13.08], [-0.0, 1.83, 14.63], [-7.94, -2.75, 16.19], [-0.0, 1.83, 19.28], [-6.36, -1.83, 20.83], [-7.94, -0.92, 22.39], [-6.34, -1.84, 25.4], [-6.32, -0.01, 26.95], [-6.3, -1.84, 28.49], [-0.0, 3.68, 6.93], [-0.0, 0.01, 8.49], [-0.0, 3.68, 10.04], [-1.59, 2.75, 13.08], [-1.59, 4.59, 14.63], [-1.59, 2.75, 16.19], [-1.59, 4.59, 19.28], [-0.0, 3.67, 20.83], [-1.59, 4.59, 22.39], [-7.92, 0.92, 25.41], [-7.92, 2.74, 26.97], [-7.92, 0.9, 28.51], [-7.8, -1.85, 48.89], [-7.81, 0.9, 49.07], [-7.8, 0.9, 47.13], [-6.48, -0.48, 47.09], [-1.18, 2.27, 47.09], [-7.8, -1.85, 45.07], [-7.8, 0.9, 45.1], [-7.81, 0.9, 43.14], [-6.48, -0.48, 43.14], [-1.19, 2.28, 43.14], [-7.81, -1.85, 41.16], [-7.81, 0.9, 41.16], [-7.81, 0.9, 39.17], [-6.48, -0.48, 39.17], [-1.19, 2.28, 39.17], [-7.81, -1.85, 37.19], [-7.81, 0.9, 37.19], [-7.81, 0.9, 35.22], [-6.48, -0.48, 35.22], [-1.18, 2.26, 35.22], [-7.81, -1.84, 33.18], [-7.8, 0.91, 33.27], [-7.81, 0.95, 31.36], [-6.49, -0.5, 31.35], [-1.17, 2.24, 31.35], [-5.15, 0.91, 48.89], [-5.16, 3.65, 49.07], [-5.15, 3.66, 47.13], [-3.83, 2.27, 47.09], [-6.48, 2.27, 47.09], [-5.16, 0.9, 45.07], [-5.16, 3.65, 45.1], [-5.16, 3.65, 43.14], [-3.83, 2.28, 43.14], [-6.48, 2.28, 43.14], [-5.16, 0.9, 41.16], [-5.16, 3.65, 41.16], [-5.16, 3.65, 39.17], [-3.83, 2.28, 39.17], [-6.48, 2.28, 39.17], [-5.16, 0.9, 37.19], [-5.16, 3.65, 37.19], [-5.16, 3.65, 35.24], [-3.83, 2.27, 35.23], [-6.48, 2.27, 35.23], [-5.16, 0.92, 33.17], [-5.15, 3.63, 33.25], [-5.16, 3.7, 31.38], [-3.83, 2.24, 31.29], [-6.47, 2.24, 31.31], [-2.51, 3.66, 48.89], [-2.51, 0.9, 49.07], [-2.51, 0.9, 47.13], [-1.19, 5.02, 47.09], [-3.83, -0.48, 47.09], [-2.51, 3.66, 45.07], [-2.51, 0.9, 45.1], [-2.51, 0.9, 43.14], [-1.19, 5.03, 43.14], [-3.83, -0.48, 43.14], [-2.51, 3.65, 41.16], [-2.51, 0.9, 41.16], [-2.51, 0.9, 39.17], [-1.19, 5.03, 39.17], [-3.83, -0.48, 39.17], [-2.51, 3.65, 37.19], [-2.51, 0.9, 37.19], [-2.51, 0.9, 35.23], [-1.19, 5.02, 35.24], [-3.83, -0.48, 35.23], [-2.51, 3.67, 33.16], [-2.52, 0.88, 33.26], [-2.5, 0.95, 31.37], [-1.2, 4.99, 31.32], [-3.83, -0.51, 31.3]], "relaxed_positions_A": [[-4.77, 0.93, 6.93], [-4.77, 2.76, 8.49], [-4.77, 0.93, 10.04], [-6.36, 0.0, 13.08], [-6.36, 1.83, 14.63], [-6.36, 0.0, 16.19], [-6.36, 1.83, 19.28], [-4.77, 0.92, 20.83], [-6.36, 1.83, 22.39], [-4.77, 0.91, 25.46], [-4.76, 2.74, 27.01], [-4.77, 0.92, 28.57], [-1.59, 0.93, 6.93], [-1.59, 2.76, 8.49], [-1.59, 0.93, 10.04], [-3.18, 0.0, 13.08], [-3.18, 1.83, 14.63], [-3.18, 0.0, 16.19], [-3.18, 1.83, 19.28], [-1.59, 0.92, 20.83], [-3.18, 1.83, 22.39], [-1.58, 0.91, 25.48], [-1.59, 2.75, 27.03], [-1.62, 0.92, 28.58], [-3.18, 3.68, 6.93], [-3.18, 0.01, 8.49], [-3.18, 3.68, 10.04], [-4.77, 2.75, 13.08], [-4.77, -0.92, 14.63], [-4.77, 2.75, 16.19], [-4.77, -0.92, 19.28], [-3.18, 3.67, 20.83], [-4.77, -0.92, 22.39], [-3.17, 3.66, 25.46], [-3.19, -0.01, 27.01], [-3.18, 3.67, 28.57], [-6.36, -1.83, 6.93], [-6.36, 0.01, 8.49], [-6.36, -1.82, 10.04], [0.0, 0.0, 13.08], [0.0, 1.83, 14.63], [-7.94, -2.75, 16.19], [0.0, 1.83, 19.28], [-6.36, -1.83, 20.83], [-7.94, -0.92, 22.39], [-6.36, -1.84, 25.48], [-6.34, -0.0, 27.02], [-6.32, -1.83, 28.58], [-0.0, 3.68, 6.93], [-0.0, 0.01, 8.49], [-0.0, 3.68, 10.04], [-1.59, 2.75, 13.08], [-1.59, 4.59, 14.63], [-1.59, 2.75, 16.19], [-1.59, 4.59, 19.28], [0.0, 3.67, 20.83], [-1.59, 4.59, 22.39], [-7.94, 0.92, 25.49], [-7.94, 2.75, 27.05], [-7.93, 0.9, 28.59], [-7.81, -1.85, 48.96], [-7.81, 0.89, 49.14], [-7.81, 0.9, 47.2], [-6.49, -0.48, 47.16], [-1.19, 2.27, 47.16], [-7.81, -1.85, 45.14], [-7.81, 0.9, 45.17], [-7.81, 0.9, 43.21], [-6.49, -0.48, 43.21], [-1.19, 2.27, 43.21], [-7.81, -1.85, 41.23], [-7.81, 0.9, 41.23], [-7.81, 0.9, 39.25], [-6.49, -0.48, 39.25], [-1.19, 2.27, 39.25], [-7.81, -1.85, 37.26], [-7.81, 0.9, 37.26], [-7.81, 0.9, 35.3], [-6.49, -0.48, 35.29], [-1.19, 2.27, 35.29], [-7.81, -1.86, 33.24], [-7.81, 0.91, 33.33], [-7.81, 0.88, 31.43], [-6.49, -0.46, 31.39], [-1.2, 2.29, 31.4], [-5.16, 0.9, 48.96], [-5.16, 3.65, 49.14], [-5.16, 3.65, 47.2], [-3.84, 2.27, 47.16], [-6.49, 2.27, 47.16], [-5.16, 0.9, 45.14], [-5.16, 3.65, 45.17], [-5.16, 3.65, 43.21], [-3.84, 2.27, 43.21], [-6.49, 2.27, 43.21], [-5.16, 0.9, 41.23], [-5.16, 3.65, 41.23], [-5.16, 3.65, 39.25], [-3.84, 2.27, 39.25], [-6.49, 2.27, 39.25], [-5.16, 0.9, 37.26], [-5.16, 3.65, 37.26], [-5.16, 3.65, 35.32], [-3.84, 2.27, 35.3], [-6.49, 2.28, 35.3], [-5.16, 0.89, 33.23], [-5.15, 3.65, 33.31], [-5.16, 3.63, 31.45], [-3.84, 2.29, 31.34], [-6.49, 2.29, 31.38], [-2.51, 3.66, 48.96], [-2.51, 0.89, 49.14], [-2.51, 0.9, 47.2], [-1.19, 5.02, 47.16], [-3.84, -0.48, 47.16], [-2.51, 3.65, 45.14], [-2.51, 0.9, 45.17], [-2.51, 0.9, 43.21], [-1.19, 5.03, 43.21], [-3.84, -0.48, 43.21], [-2.51, 3.65, 41.23], [-2.51, 0.9, 41.23], [-2.51, 0.9, 39.25], [-1.19, 5.03, 39.25], [-3.84, -0.48, 39.25], [-2.51, 3.65, 37.26], [-2.51, 0.9, 37.26], [-2.51, 0.9, 35.31], [-1.19, 5.03, 35.3], [-3.84, -0.48, 35.3], [-2.51, 3.65, 33.23], [-2.53, 0.9, 33.32], [-2.51, 0.88, 31.44], [-1.19, 5.04, 31.39], [-3.85, -0.46, 31.35]], "largest_force_eV_per_A": 0.076}, "notes_on_the_results": {"warnings": ["The slab of SrTiO₃ carries a field, by which its levels are put 0.13 eV higher at the interface than in its middle. The values are less sure for that.", "In the slab of SrTiO₃, the elements' potentials have shifted from the bulk's by amounts that differ by 0.26 eV, and their mean places its edges."]}, "run_times": ["structure search with the learned potential PET-MAD and D3 (135 atoms): 204 s on 16 vCPUs (AMD EPYC).", "r²SCAN+rVV10 potentials and edges of a bulk crystal in our DFT code, 2 runs (3 to 5 atoms): 4 to 9 s each on 16 vCPUs (AMD EPYC).", "HSE06 band edges of a bulk crystal in our DFT code, 2 runs (3 to 5 atoms): 5 to 17 s each on 16 vCPUs (AMD EPYC, Intel Xeon).", "r²SCAN+rVV10 relaxation of a slab in our DFT code, 5 runs (60 to 135 atoms): 28 to 986 s each on 16 vCPUs (AMD EPYC).", "r²SCAN+rVV10 single point of a slab in our DFT code, 5 runs (60 to 135 atoms): 27 to 297 s each on 16 vCPUs (AMD EPYC, Intel Xeon)."]}